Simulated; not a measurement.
{"formula": "Ti3Pd12Ag", "space_group": "P4/mmm", "property": "Bader charges", "method": {"name": "r²SCAN, with Bader's analysis of the density", "program": "our DFT code", "known_error": "In our tests on over 100 crystals, our DFT code's and VASP's mean charges of an element differed by 0.01 e in the median, and by about 0.3 e at most, in perchlorates, where our DFT code's match a calculation with all the electrons."}, "notes": ["Sites are numbered by element in the order of the structure's list, and are given only where an element's atoms differ by 0.05 e or more.", "A Bader charge is not an oxidation state: in a salt it's usually smaller, and in an alloy it also counts how the atoms share the space.", "Our own script averages the atoms' charges, and gives any maximum of the density on a bond between two like atoms of a non-metal or metalloid to those atoms.", "Electrons between the atoms, as in an electride, count as an atom's unless the density has a maximum there."], "values": {"mean_charges_e": {"Ti": 1.59, "Pd": -0.41, "Ag": 0.1}, "charges_of_unlike_sites_e": {"Pd1": -0.5, "Pd2": -0.12, "Pd3": -0.47, "Pd4": -0.5, "Pd5": -0.32}, "mean_basin_volumes_Å3": {"Ti": 9.5, "Pd": 16.3, "Ag": 15.4}}, "structure": {"cell": {"a": 3.904, "c": 15.703}, "sites": [["Ti", "1a", 0, 0, 0], ["Ti", "2g", 0, 0, 0.2526], ["Pd", "1c", 0.5, 0.5, 0], ["Pd", "1d", 0.5, 0.5, 0.5], ["Pd", "2h", 0.5, 0.5, 0.245], ["Pd", "4i", 0, 0.5, 0.1223], ["Pd", "4i", 0, 0.5, 0.3671], ["Ag", "1b", 0, 0, 0.5]], "relaxed_in": "r²SCAN", "starting_structure": "a guess, made by putting other elements into a known structure and scaling its cell"}, "ground_state": {"method": "r²SCAN", "program": "our DFT code", "energy_above_hull_meV_per_atom": 0, "magnetic_order": "none"}, "run_times": {"this_property": ["Our DFT code, r²SCAN single point with Bader charges (16 atoms, 864 k-points): 20 s on 16 vCPUs (AMD EPYC)."]}}